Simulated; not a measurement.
{"material": "Cmcm TiSi₂(021) on Immm RbO(011)", "family": "metals on semiconductors and insulators", "design": {"substrate": "RbO", "film": "TiSi2 Cmcm", "fit": 1}, "method": "One abrupt interface between two stoichiometric slabs in vacuum, at 0 K, with the film strained to the substrate. Indices are on the axes of each space group's standard setting. Each crystal was relaxed beforehand in r²SCAN+rVV10 in VASP. The learned potential PET-MAD ranked its faces and endings, and with D3 chose the arrangement, and but for magnetic metals and some other magnets set the film's thinning and inner displacements and each slab's far face, which DFT holds as they are. r²SCAN+rVV10 in our DFT code (PAW, 480 eV, dipole correction) relaxed up to 6 Å on each side of the interface, and the same atoms of each slab alone, for up to three pairs of endings. The values are those of the pair with the highest work of separation less the cost of its two cuts, which is the potential's less what the bare slabs gain in DFT. Band edges are those of the unstrained bulk crystals in HSE06, plus any spin–orbit shift from r²SCAN in VASP, lined up by the atoms' potentials in each slab's middle, and followed to the interface along any field there.", "check_against_measurements": {"summary": "The barriers were compared with published measurements on 249 pairs, whatever face was measured and with a pair's two barriers related by its measured gap, and were 0.45 eV off for electrons and 0.53 for holes (root mean square), with the largest misses on wide gaps. Their differences between two substrates under one metal beat predicting none, though for electrons only narrowly without the gaps of over 5 eV, but those between two metals on one substrate didn't: they were 0.44 eV off against 0.38, though 70% of those measured at 0.2 eV or more had the right sign. The works were compared with those of 62 pairs, mostly from liquid drops on ceramics or glass and then raised by 28% (the median by which the solid metals' calculated surface energies exceed their liquids' measured surface tensions), and were 0.76 J/m² too high on average, most of all on nitrides, SiC and diamond, and their differences were worse than predicting none (1.04 against 0.54 J/m²). The dipole is unchecked. Where two metals' barriers were calculated to differ by 0.65 eV or more, the measured difference was typically a third of that, so a ranking of metals is the calculation's, and may not hold in real contacts. The 25 electron barriers that were calculated at 0.6 eV or less, with 1.5 eV or more for holes, were 0.5 eV too low on average. About a fifth of the library was added after this comparison: most of its magnets, ordered alloys and semimetals, every crystal of over 24 atoms, and those with Pr, Nd or a noble gas. Eleven electron barriers with those metals, seven of them Cr's, were then 0.77 eV off, or 0.43 without Cr on BN, which was 2.2 eV too low. Three more were stopped unfinished.", "properties": {"electron barrier": {"bar": "missed, with an error in a change of substrate of 0.63 eV, against a bar of 0.40 and 1.31 for predicting no change", "least_change_taken_as_resolved": "0.65 eV"}, "hole barrier": {"bar": "missed, with an error in a change of substrate of 0.80 eV, against a bar of 0.40 and 1.71 for predicting no change", "least_change_taken_as_resolved": "0.8 eV"}}, "failed": {"a barrier's change between two metals on one substrate": "an error of 0.44 eV, against a bar of 0.40 and 0.38 for predicting no change", "work of separation": "an error in a change of 1.04 J/m², against a bar of 0.45 and 0.54 for predicting no change"}}, "known_limit": "Against measurements of liquid metals on crystals with a gap, this method's works of separation did worse than predicting no change. They are those of ideal, clean faces, and can be many times the measured ones, above all on diamond, SiC and nitrides. Our DFT code often warns that a k-mesh, which is shifted off Γ, lacks the crystal's symmetry. For 107 bulk crystals with that warning, the HSE06 gaps were within 0.1 eV of VASP's. Its effect on the slabs is untested.", "warnings": ["Nothing tests how far the two crystals would react in time, or whether this interface could be grown. Other faces, endings or oxygen contents can give very different values."], "substrate": {"formula": "RbO", "space_group": "Immm", "lattice_lengths_A": [4.14, 5.951, 7.025], "face": "(011)", "cells_in_the_ending": 1, "outer_planes_before_relaxing": "Rb, O at 0.5 Å, O at 1.7 Å, Rb at 2.2 Å", "on_the_relaxed_bare_face": "each element's outermost atom lies at a depth of 0.0 Å for Rb and 0.6 Å for O", "hse06_gap_eV": 3.5, "r2scan_rvv10_gap_without_spin_orbit_coupling_eV": 2.21, "spin_orbit_coupling_included": true, "bare_ionisation_energy_eV": 2.63, "bare_electron_affinity_eV": -0.87}, "film": {"formula": "TiSi2", "space_group": "Cmcm", "lattice_lengths_A": [3.522, 13.501, 3.563], "face": "(021)", "cells_in_the_ending": 1, "outer_planes_before_relaxing": "Si, Si at 0.4 Å, Ti₂ at 1.2 Å, Si at 1.9 Å", "on_the_relaxed_bare_face": "each element's outermost atom lies at a depth of 0.0 Å for Si and 1.0 Å for Ti", "note": "The lattice lengths are the unstrained crystal's, and the bare levels the strained film's.", "bare_work_function_eV": 4.84}, "fit": "3 cells of TiSi₂(021) on 4 of RbO(011), with [1-12] along [3-11], in 76.2 Å² and 136 atoms; the film is strained by −1.1% and −4.5% in the plane and +2.0% along its normal", "values": {"electron_barrier_eV": 2.66, "hole_barrier_eV": 0.83, "work_of_separation_J_per_m2": 0.5, "shortest_distance_across_A": 3.53, "interface_dipole_eV": 3.04}, "standard_errors": {}, "definitions": {"electron_barrier_eV": "The substrate's conduction edge less the Fermi level.", "hole_barrier_eV": "The Fermi level less the substrate's valence edge.", "work_of_separation_J_per_m2": "The energy to part the interface into two relaxed slabs, with the film still strained.", "shortest_distance_across_A": "The shortest distance between an atom of the substrate and one of the film.", "interface_dipole_eV": "How far joining raises the film's levels against the substrate's, from where a common vacuum level puts them."}, "search": ["the learned potential PET-MAD, with D3's dispersion, relaxed 32 placings, and has a work of separation of 0.68 J/m² for this one", "RbO ends, before relaxing and in one cell of its face, in Rb, O at 0.5 Å, O at 1.7 Å, Rb at 2.2 Å", "TiSi₂ ends, before relaxing and in one cell of its face, in Si, Si at 0.4 Å, Ti₂ at 1.2 Å, Si at 1.9 Å"], "other_endings": [], "bonding": "shortest distance across 3.53 Å (Si–Rb, the film's atom first); contacts within 1.17 times their covalent radii and 0.7 Å of both atoms' shortest: Si–Rb 10.5 per nm² at 3.53–3.83 Å, Ti–Rb 3.9 per nm² at 4.00–4.23 Å", "structure": {"cell_A": [[-6.21, 4.603, 0.0], [-4.14, -9.207, 0.0], [0.0, 0.0, 44.8]], "symbols": "Rb O O Rb Rb O O Rb Rb O O Rb Rb O O Rb Rb O O Rb Rb O O Rb Rb O O Rb Rb O O Rb Rb O O Rb Rb O O Rb Rb O O Rb Rb O O Rb Rb O O Rb Rb O O Rb Rb O O Rb Rb O O Rb Si Si Ti Ti Si Si Si Si Ti Ti Si Si Si Si Ti Ti Si Si Si Si Ti Ti Si Si Si Si Ti Ti Si Si Si Si Ti Ti Si Si Si Si Ti Ti Si Si Si Si Ti Ti Si Si Si Si Ti Ti Si Si Si Si Ti Ti Si Si Si Si Ti Ti Si Si Si Si Ti Ti Si Si", "substrate_atoms": 64, "positions_from_the_learned_potential_A": [[-6.22, -2.98, 7.04], [-6.23, -0.15, 7.6], [-4.16, -3.76, 8.75], [-4.15, -0.96, 9.29], [-4.14, -3.7, 11.61], [-4.14, -0.9, 12.15], [-6.21, -4.52, 13.3], [-6.21, -1.73, 13.84], [-6.21, -4.45, 16.15], [-6.21, -1.66, 16.69], [-6.21, -0.68, 17.84], [-4.14, -2.47, 18.42], [-6.24, -0.59, 20.77], [-4.15, -2.42, 21.22], [-4.15, -1.4, 22.29], [-6.17, -3.15, 23.11], [-2.08, -2.98, 7.04], [-2.09, -0.15, 7.6], [-6.23, 0.84, 8.75], [-6.22, 3.65, 9.29], [-6.21, 0.91, 11.61], [-6.21, 3.7, 12.15], [-2.07, -4.52, 13.3], [-2.07, -1.73, 13.84], [-2.07, -4.45, 16.15], [-2.07, -1.66, 16.69], [-2.07, -0.68, 17.84], [-6.2, 2.14, 18.43], [-2.05, -0.6, 20.77], [-6.22, 2.15, 21.27], [-6.21, 3.15, 22.36], [-2.12, -3.14, 23.15], [-4.15, 1.63, 7.04], [-8.3, -4.75, 7.6], [-2.09, 0.84, 8.75], [-6.22, -5.56, 9.29], [-2.07, 0.91, 11.61], [-6.21, -5.5, 12.15], [-4.14, 0.08, 13.3], [-4.14, 2.88, 13.84], [-4.14, 0.15, 16.15], [-4.14, 2.95, 16.69], [-8.28, -5.28, 17.84], [-6.21, -7.07, 18.41], [-8.3, -5.2, 20.79], [-6.22, -7.04, 21.21], [-6.23, -6.05, 22.31], [-4.11, 1.35, 23.12], [-4.15, -7.58, 7.04], [-4.16, -4.75, 7.6], [-8.3, -3.76, 8.75], [-8.29, -0.96, 9.29], [-8.28, -3.7, 11.61], [-8.28, -0.9, 12.15], [-4.14, -9.13, 13.3], [-4.14, -6.33, 13.84], [-4.14, -9.06, 16.15], [-4.14, -6.26, 16.69], [-4.14, -5.28, 17.84], [-8.28, -2.47, 18.42], [-4.15, -5.2, 20.77], [-8.3, -2.44, 21.21], [-8.3, -1.46, 22.32], [-4.19, -7.75, 23.15], [-2.34, -2.09, 37.76], [-5.48, -0.7, 37.44], [-6.35, 3.38, 36.69], [-3.1, 0.08, 36.45], [-5.42, 1.11, 35.84], [-2.13, -2.19, 35.43], [-4.13, -1.3, 34.6], [-5.53, 3.01, 34.22], [-1.63, -0.57, 33.52], [-4.63, 0.76, 33.26], [-6.94, 1.79, 32.62], [-3.57, -1.55, 32.26], [-5.56, -0.66, 31.39], [-0.82, -0.93, 31.05], [-3.12, 0.1, 30.39], [-6.12, 1.42, 30.12], [-2.22, -2.15, 29.45], [-5.0, -0.91, 29.05], [-5.63, 3.04, 28.22], [-2.33, -0.26, 27.82], [-4.64, 0.78, 27.18], [-1.39, -2.52, 27.0], [-3.64, -1.51, 26.23], [-6.78, -0.13, 25.9], [-3.72, -5.16, 37.76], [-6.86, -3.77, 37.44], [-7.73, 0.31, 36.69], [-4.48, -2.99, 36.45], [-6.8, -1.96, 35.84], [-3.51, -5.26, 35.43], [-5.51, -4.37, 34.6], [-6.91, -0.06, 34.22], [-3.01, -3.64, 33.52], [-6.01, -2.31, 33.26], [-8.32, -1.28, 32.62], [-4.95, -4.61, 32.26], [-6.94, -3.73, 31.39], [-2.2, -4.0, 31.05], [-4.5, -2.97, 30.38], [-7.5, -1.64, 30.12], [-3.59, -5.21, 29.45], [-6.39, -3.98, 29.05], [-7.0, -0.02, 28.22], [-3.7, -3.33, 27.81], [-6.02, -2.31, 27.19], [-2.76, -5.58, 26.99], [-5.01, -4.59, 26.23], [-8.19, -3.18, 25.93], [-5.1, -8.23, 37.76], [-4.1, 2.37, 37.44], [-9.11, -2.76, 36.69], [-5.86, -6.06, 36.45], [-8.18, -5.02, 35.84], [-4.89, -8.33, 35.43], [-2.75, 1.77, 34.6], [-8.29, -3.13, 34.22], [-4.39, -6.71, 33.52], [-7.39, -5.38, 33.26], [-9.7, -4.35, 32.62], [-2.19, 1.52, 32.26], [-4.18, 2.4, 31.39], [-3.58, -7.07, 31.05], [-5.88, -6.04, 30.39], [-8.88, -4.72, 30.12], [-4.98, -8.29, 29.45], [-3.62, 2.16, 29.05], [-8.39, -3.09, 28.24], [-5.08, -6.39, 27.82], [-7.41, -5.37, 27.17], [-4.15, -8.66, 27.01], [-2.25, 1.55, 26.25], [-5.45, 2.98, 25.89]], "relaxed_positions_A": [[-6.22, -2.98, 7.04], [-6.23, -0.15, 7.6], [-4.16, -3.76, 8.75], [-4.15, -0.96, 9.29], [-4.14, -3.7, 11.61], [-4.14, -0.9, 12.15], [-6.21, -4.52, 13.3], [-6.21, -1.73, 13.84], [-6.21, -4.45, 16.15], [-6.21, -1.66, 16.69], [-6.21, -0.68, 17.84], [-4.14, -2.48, 18.39], [-6.25, -0.58, 20.71], [-4.15, -2.42, 21.2], [-4.15, -1.38, 22.24], [-6.17, -3.18, 23.04], [-2.08, -2.98, 7.04], [-2.09, -0.15, 7.6], [-6.23, 0.84, 8.75], [-6.22, 3.65, 9.29], [-6.21, 0.91, 11.61], [-6.21, 3.7, 12.15], [-2.07, -4.52, 13.3], [-2.07, -1.73, 13.84], [-2.07, -4.45, 16.15], [-2.07, -1.66, 16.69], [-2.07, -0.68, 17.84], [-6.21, 2.13, 18.39], [-2.05, -0.6, 20.7], [-6.21, 2.16, 21.27], [-6.21, 3.16, 22.33], [-2.13, -3.15, 23.1], [-4.15, 1.63, 7.04], [-8.3, -4.75, 7.6], [-2.09, 0.84, 8.75], [-6.22, -5.56, 9.29], [-2.07, 0.91, 11.61], [-6.21, -5.5, 12.15], [-4.14, 0.08, 13.3], [-4.14, 2.88, 13.84], [-4.14, 0.15, 16.15], [-4.14, 2.95, 16.69], [-8.28, -5.28, 17.84], [-6.21, -7.08, 18.39], [-8.31, -5.2, 20.73], [-6.22, -7.03, 21.21], [-6.23, -6.01, 22.27], [-4.11, 1.33, 23.06], [-4.15, -7.58, 7.04], [-4.16, -4.75, 7.6], [-8.3, -3.76, 8.75], [-8.29, -0.96, 9.29], [-8.28, -3.7, 11.61], [-8.28, -0.9, 12.15], [-4.14, -9.13, 13.3], [-4.14, -6.33, 13.84], [-4.14, -9.06, 16.15], [-4.14, -6.26, 16.69], [-4.14, -5.28, 17.84], [-8.28, -2.48, 18.39], [-4.14, -5.2, 20.71], [-8.3, -2.43, 21.23], [-8.29, -1.44, 22.31], [-4.19, -7.77, 23.11], [-2.3, -2.11, 37.81], [-5.44, -0.72, 37.49], [-6.32, 3.36, 36.75], [-3.06, 0.07, 36.51], [-5.38, 1.1, 35.9], [-2.09, -2.2, 35.49], [-4.09, -1.32, 34.65], [-5.5, 2.99, 34.27], [-1.59, -0.58, 33.58], [-4.59, 0.75, 33.31], [-6.9, 1.78, 32.67], [-3.53, -1.56, 32.32], [-5.53, -0.68, 31.44], [-0.8, -0.94, 31.06], [-3.11, 0.09, 30.44], [-6.09, 1.41, 30.14], [-2.21, -2.16, 29.45], [-5.0, -0.91, 29.08], [-5.62, 3.04, 28.24], [-2.35, -0.25, 27.82], [-4.67, 0.8, 27.22], [-1.4, -2.52, 27.0], [-3.67, -1.5, 26.2], [-6.77, -0.15, 25.93], [-3.68, -5.18, 37.81], [-6.82, -3.79, 37.49], [-7.7, 0.29, 36.75], [-4.44, -3.0, 36.51], [-6.76, -1.97, 35.9], [-3.47, -5.27, 35.49], [-5.47, -4.39, 34.65], [-6.88, -0.08, 34.27], [-2.97, -3.65, 33.58], [-5.97, -2.32, 33.31], [-8.28, -1.29, 32.67], [-4.91, -4.63, 32.32], [-6.91, -3.75, 31.44], [-2.18, -4.01, 31.06], [-4.49, -2.98, 30.44], [-7.47, -1.66, 30.14], [-3.59, -5.23, 29.45], [-6.38, -3.98, 29.09], [-7.0, -0.03, 28.24], [-3.72, -3.32, 27.81], [-6.05, -2.29, 27.23], [-2.78, -5.59, 27.0], [-5.03, -4.58, 26.21], [-8.17, -3.19, 25.95], [-5.06, -8.24, 37.81], [-4.06, 2.35, 37.49], [-9.08, -2.78, 36.75], [-5.82, -6.07, 36.51], [-8.14, -5.04, 35.9], [-4.85, -8.34, 35.49], [-2.71, 1.75, 34.65], [-8.26, -3.15, 34.27], [-4.35, -6.72, 33.58], [-7.35, -5.39, 33.31], [-9.66, -4.36, 32.67], [-2.15, 1.51, 32.32], [-4.15, 2.39, 31.44], [-3.56, -7.08, 31.06], [-5.87, -6.04, 30.44], [-8.85, -4.73, 30.14], [-4.97, -8.3, 29.46], [-3.62, 2.16, 29.08], [-8.39, -3.09, 28.25], [-5.11, -6.38, 27.81], [-7.44, -5.35, 27.21], [-4.17, -8.66, 27.01], [-2.28, 1.55, 26.22], [-5.43, 2.97, 25.92]], "largest_force_eV_per_A": 0.016}, "run_times": ["structure search with the learned potential PET-MAD and D3 (136 atoms): 183 s on 16 vCPUs (Intel Xeon).", "r²SCAN+rVV10 potentials and edges of a bulk crystal in our DFT code (4 atoms): 5 s on 16 vCPUs (AMD EPYC).", "HSE06 band edges of a bulk crystal in our DFT code (4 atoms): 6 s on 16 vCPUs (AMD EPYC).", "r²SCAN+rVV10 relaxation of a slab in our DFT code, 3 runs (64 to 136 atoms): 34 to 297 s each on 16 vCPUs (AMD EPYC).", "r²SCAN+rVV10 single point of a slab in our DFT code, 3 runs (64 to 136 atoms): 31 to 241 s each on 16 vCPUs (AMD EPYC)."]}